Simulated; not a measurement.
{"formula": "Ca4Bi2Sb", "space_group": "I-42d", "property": "orbital make-up of the electronic states", "method": {"name": "r²SCAN+rVV10, with Löwdin's projections of the states", "program": "our DFT code", "known_error": "In our tests on 61 crystals, our DFT code and VASP agreed within 0.05 eV on a centre and 1 point on a share nine times in ten, but another choice of orbitals often changes a share by 10 to 60% of itself, and typically moves a centre by 0.1 eV, or by 0.3 for an early metal's d and 0.7 for a metal's p."}, "notes": ["Our DFT code projects the states on free atoms' orbitals, made orthogonal by Löwdin's method, and our own script averages over energy, so counts and shares are approximate.", "A shell's centre is the mean energy of the middle 80% of its filled states, over all its element's atoms, and its marks are the means around their 10% and 90% points. Its count includes its share of the bonds, so a formally empty shell has one too.", "Energies are from the Fermi level, and states are counted down to −17 eV. A shell may have gaps between its marks, so its centre is a mean and needn't be a level. Weight in a distant band can pull a mark far out, and the centre too.", "Densities of states are of both spins, and are converged to about 5%, except beside narrow peaks and in dips. Those at the Fermi level are averaged over about 0.1 eV, so beside a steep edge they take in its tail.", "The rest of the states lies in shells that aren't named, such as most elements' outer s, or in no orbital, as between the atoms. Most metals' empty p shells aren't projected on, so their neighbours' counts and shares take in part of that weight.", "The empty d shell of Ca is projected on for the shares, and not for the counts.", "The d shell of Ca is wide enough to take in part of the neighbours' states, so its weight at the Fermi level can be too high.", "These states are calculated without spin–orbit coupling, which would split Bi 6p and Sb 5p."], "caution": "The crystal's structure or ground state is in some doubt; see the notes after the results.", "values": {"filled_shells": {"Bi 6s": {"electrons_per_atom": 1.8, "centre_eV": -9.99, "lower_mark_eV": -10.3, "upper_mark_eV": -9.1}, "Bi 6p": {"electrons_per_atom": 4.7, "centre_eV": -1.33, "lower_mark_eV": -2.7, "upper_mark_eV": -0.3}, "Sb 5s": {"electrons_per_atom": 1.8, "centre_eV": -8.35, "lower_mark_eV": -8.4, "upper_mark_eV": -7.3}, "Sb 5p": {"electrons_per_atom": 4.8, "centre_eV": -1.4, "lower_mark_eV": -2.7, "upper_mark_eV": -0.3}}, "states_at_the_fermi_level_per_eV_per_atom": 0.68, "mean_states_per_eV_per_atom_in_ranges_from_the_fermi_level": {"−1.5 to 0 eV": 0.91, "−0.3 to 0 eV": 0.68, "0 to 0.3 eV": 0.38, "0 to 1.5 eV": 0.096}, "shares_at_the_fermi_level_percent": {"Bi 6p": 53, "Ca 3d": 25, "Sb 5p": 18, "the rest": 3}, "states_at_the_fermi_level_per_eV_per_atom_of_its_element": {"Ca 3d": 0.3, "Bi 6s": 0.006, "Bi 6p": 1.27, "Sb 5s": 0.005, "Sb 5p": 0.87}}, "structure": {"cell": {"a": 9.513, "c": 9.586}, "sites": [["Ca", "16e", 0.0729, 0.1778, 0.2973], ["Bi", "8d", 0.379, 0.25, 0.125], ["Sb", "4a", 0, 0, 0]], "relaxed_in": "r²SCAN+rVV10", "starting_structure": "a guess, made by putting other elements into another crystal's structure, and relaxing or resizing it with learned potentials"}, "ground_state": {"method": "r²SCAN+rVV10", "program": "our DFT code", "energy_above_hull_meV_per_atom": 11, "magnetic_order": "none"}, "notes_on_the_results": {"notes": ["Within 1.5 eV of the Fermi level the density of states, per eV and atom and averaged over about 0.1 eV, is highest (1.27) at −0.45 eV. It stays above half of that from −0.97 to −0.23 eV. Within 1.5 eV of the Fermi level it is lowest (0.000) at +1.35 eV.", "The remaining notes are on the crystal's structure and ground state.", "Spin–orbit coupling takes the ground state's density of states at the Fermi level from 0.68 to 0.43 per eV per atom. So large a change may come from a sharp peak, and is then unreliable."]}, "run_times": {"this_property": ["Our DFT code, r²SCAN+rVV10 single point with density of states, 2 runs (14 atoms, 6×6×6 k-mesh, 10×10×10 k-mesh for the density of states): 76 to 81 s each on 16 vCPUs (AMD EPYC).", "Of these, the runs added for the analysis of the shells (methods run: r²SCAN+rVV10) used 22 vCPU-minutes.", "Of these, the runs added for the analysis of the Fermi level (methods run: r²SCAN+rVV10) used 20 vCPU-minutes.", "A calculation may also rest on runs that weren't added for it."]}}